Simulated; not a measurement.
{"formula": "Ca2Ru2O7", "space_group": "Ima2", "property": "effective masses", "method": {"name": "r²SCAN without spin–orbit coupling or phonons, as the bare bands' conductivity masses, averaged over each edge's carriers at 300 K", "program": "The DFT code and BoltzTraP2 26.3.1"}, "notes": ["A carrier's mass is the harmonic mean over directions.", "The distance to the next band is the least at one k-point, among the states within 0.1 eV of the edge.", "The moments are held in their order, which a real crystal may have lost at 300 K. Another order, even of nearly the same energy, can halve or double a heavy mass.", "The remaining notes are on the crystal's structure and ground state.", "r²SCAN can choose the wrong magnetic order, or give one to a crystal that really has none."], "caution": "Some of these results are doubtful; see the notes after them.", "structure": {"cell": {"a": 10.086, "b": 7.385, "c": 7.158}, "sites": [["Ca", "4a", 0, 0, 0], ["Ca", "4b", 0.25, 0.2317, 0.2524], ["Ru", "4a", 0, 0, 0.5037], ["Ru", "4b", 0.25, 0.7498, 0.7536], ["O", "4b", 0.25, 0.6631, 0.5013], ["O", "8c", 0.0949, 0.229, 0.5], ["O", "8c", 0.1173, 0.57, 0.2031], ["O", "8c", 0.1186, 0.5609, 0.7931]], "relaxed_in": "r²SCAN", "starting_structure": "a guess, made by putting other elements into another crystal's structure, and relaxing or resizing it with learned potentials"}, "values": {"electron_mass_mₑ": 1.4, "electron_masses_by_direction_mₑ": {"along c": 0.55, "along a": 3.2, "along b": 25}, "electron_density_of_states_mass_mₑ": 3.1, "effective_density_of_conduction_states_at_300_K_per_cm3": 1.4e+20, "distance_to_the_next_conduction_band_of_its_spin_eV": 0.0, "hole_mass_mₑ": 5.4, "hole_masses_by_direction_mₑ": {"along b": 3.3, "along a": 5.4, "along c": 15}, "hole_density_of_states_mass_mₑ": 7.9, "effective_density_of_valence_states_at_300_K_per_cm3": 5.6e+20, "distance_to_the_next_valence_band_of_its_spin_eV": 0.0}, "ground_state": {"method": "r²SCAN", "program": "dft", "energy_above_hull_meV_per_atom": 0, "magnetic_order": "antiferromagnetic"}, "notes_on_the_results": {"notes": ["HSE06 puts a band edge in another valley, so the masses may differ from these.", "The gap of these bands, 0.50 eV, is well under HSE06's, 1.71, but HSE06 can overstate the gaps of such compounds, so either may be the nearer.", "The real crystal may be a metal, without these band edges.", "The magnetic cell is twice as large as the crystal's primitive cell. That folds the bands, so the next band can be the same one, brought from another wavevector.", "The remaining notes are on the crystal's structure and ground state.", "The crystal's relaxation began in space group Imma with 22 atoms in the primitive cell, and didn't keep that symmetry.", "Without a U, the gap in r²SCAN of a compound with moments on an open d shell can be several times too narrow.", "The ground state leaves out spin–orbit coupling, which is strong on Ru, and can change or remove the moments, and with them the order and any gap."], "on_the_method": {"known_error": "We have no test on magnets or on bands as narrow as its holes', whose masses depend strongly on the functional, and whose real carriers often hop as small polarons."}}, "run_times": {"this_property": ["r²SCAN single point with band energies, 9 runs (44 atoms, 96 k-points, spin-polarised): from 2.6 min (bands at 1 k-point) to 9.2 min (bands at 160 k-points) on 16 vCPUs (AMD EPYC), summing to 55 min.", "BoltzTraP2, band interpolation and Boltzmann transport (44 atoms, 20 bands, 406 irreducible k-points): 10 s on 4 vCPUs (AMD EPYC).", "Together these used 15 vCPU-hours."]}}